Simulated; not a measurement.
{"film": "amorphous In–Ga–Zn oxide (In:Ga:Zn = 4:1:1)", "defect": "two H in an oxygen vacancy", "series": "Pairs of H in oxygen vacancies in amorphous In–Ga–Zn oxide (In:Ga:Zn = 4:1:1), from site to site", "method": "Plane-wave PAW DFT in our DFT code, at the one k-point (¼, ¼, ¼) and at the film's own fixed lattice. r²SCAN found the structures, with the middle of a smooth cutoff at 330 eV in the searches and then at 540 eV. HSE06, DD-PBE0 and HISS are single points at those structures, at 510 eV. DD-PBE0 has 1/ε∞ = 0.257 of exact exchange, by the film's calculated ε∞, and HISS is a double range-separated hybrid. An even number of electrons was relaxed without spin, and then tested for a lower magnetic state in r²SCAN, but in the hybrids only at saddles with a narrow gap. \"HSE06, relaxed\" is no single point, but has each structure converged again in HSE06. At each charge DFT relaxed starting structures about the site, and for a full shell that stayed there a learned potential proposed more. The lowest form at the site was taken, which needn't be the lowest in the cell. Where hops were searched, it then settled, step by step, into any lower minimum that it reaches with its electrons kept, either over less than 0.2 eV or, if that minimum is no hop away, by a way no higher than its lowest hop. Values are for the settled form unless they say otherwise. At charge 0 only forms with both H on metals were searched, and others may lie lower. At +2, which was searched less widely, the pair is H₂, or one H on metal with a hydroxyl near it. A hop moves an O or H by over 1.5 Å to another site, or changes what an H is bonded to. It keeps any trapped electrons at every minimum and saddle on its way, and in r²SCAN has a barrier back of at least 0.15 eV. Its barrier is r²SCAN's highest saddle over the start, with no zero-point energy or correction for images. Where it has several, those within 0.1 eV of that one were tested too, and some lower ones, as where its prefactor is large. Its rate adds the waiting time over any of them that lengthens the wait by a quarter or more in some method. An untested one may still be the slowest. A rate is along that one way, and counts no time in any minimum but the start. A hop's end may fall further. A single hop may be undone, so these aren't the activation energies of diffusion. Climbing-image nudged elastic bands (NEBs) ran towards the likeliest neighbouring minima. A saddle was sought at each hump, and any that converged was relaxed down both sides, until saddles, or NEBs with no hump, joined the two ends, or a few rounds had run. The lowest hops found are given, with each sort of end in turn. Rates are from harmonic transition-state theory with quantum modes and no thermal expansion, times Skodje and Truhlar's tunnelling factor for a parabolic barrier. A prefactor is one saddle's rate divided by exp(−barrier/kT), so it includes the zero-point energy, which the barrier leaves out. Every method's rate has r²SCAN's prefactor, in which any other mode within 15 cm⁻¹ of zero counts as 15. The modes are the whole cell's, at the lower cutoff. Structures and charges are r²SCAN's. In, Ga and Zn count as bonded to O within 2.65, 2.35 and 2.5 Å, and to H within 2.45, 2.2 and 2.25. A bond to O is broken or made if it passes that by 0.15 Å on both sides. Coordinates are in Å from the O, the vacant site, the H or the middle of two H.", "film's_making": "The film is modelled by 7 cubic, periodic and stoichiometric cells of 174 atoms, with no surface and no hydrogen of their own. A learned potential cooled each from a melt, at 10 K/ps from 1,900 to 700 K, at no pressure. 1 more of this film's cells was dropped for beginning to crystallise. r²SCAN relaxed the cells to zero pressure, though a cube keeps a shear stress of about 1 GPa, and aged them: it put a vacancy (neutral, and +2) or a proton at each O, or a hydride beside each metal atom, relaxed, undid that and relaxed again, and kept any form that was over 0.04 eV lower with no O–O or metal–metal bond. A wider search can still find lower ones. A sputtered or ALD film isn't made so, and its structure may differ.", "known_errors": "At 34 sites r²SCAN's search was repeated with twice the effort and another seed. Of their 50 lowest barriers, 37 stayed within 0.05 eV. The rest moved by a median of 24%, and three several-fold, mostly as the defect began in another form. At the full cutoff and with opposite finite differences, 12 hops' r²SCAN prefactors moved by 0.08 of a decade (root mean square; 20%), but the harmonic approximation itself wasn't tested. Converged again in cells eight times as large, in r²SCAN at the lower cutoff, 61 barriers moved by 0.10 eV (root mean square; 12% of their mean), and most where the defect rearranges the film widely. Nine more had saddles whose filled level lay over r²SCAN's conduction edge or within 0.3 eV of it, and at least four of those ionised. Even with their electrons kept at the defect, the nine fell by 25% on average (17% in HSE06 at those structures), and two by over 75%. At the same structures, 31 r²SCAN barriers differed in VASP by 0.05 eV (root mean square; 6%). Against the RPA at the same structures, 36 barriers of defects with H were on average 12% lower in r²SCAN, and 7 to 8% in HSE06 and DD-PBE0, while HISS's scattered by 12%. For 24 of bare vacancies, the root mean square difference was 5% in HSE06 and DD-PBE0, 10% in r²SCAN and 14% in HISS.", "lab_check": "We found no measured barrier or rate that is known to be this defect's, so these values are unchecked. Models of films' anneals and transistors' drift that were built on like calculations have missed their tests against measurements.", "cell": {"atoms": "In48 Ga12 Zn12 O102", "side_Å": 13.18, "film's_density_g/cm³": 6.37}, "site": "cell 3, site 166 (In2GaZn), an O that was chosen at random, apart from its cell's others", "charges": [{"charge": "0", "start": {"vacant_O_site_in_the_perfect_film": {"its_metals_(and_how_many_O_each_has)": "Ga at 2.00 Å (5 O), Zn at 2.07 Å (5 O), In at 2.27 Å (6 O), In at 2.30 Å (6 O)", "Bader_charge_e": -1.33, "electron's_potential_energy_over_the_mean_at_O_eV": 0.46}, "hydrogen_is": "two H on metals", "hydrogen": [{"nearest_O_Å": 2.613, "its_metals": "Zn at 1.75 Å (3 O), In at 1.90 Å (5 O)", "other_H_Å": 2.498, "Bader_charge_e": -0.47}, {"nearest_O_Å": 2.441, "its_metals": "Ga at 1.72 Å (4 O), In at 2.13 Å (5 O)", "other_H_Å": 2.498, "Bader_charge_e": -0.51}]}, "search": "31 relaxations at neighbouring places, 19 NEBs and 25 saddles", "ionising": "It can give electrons to the conduction band, as it becomes H₂. In r²SCAN the lowest such way found has its top 1.23 eV over the start. That is only an upper bound, and has no rate, since the band lies well over its true edge at this k-point.", "hops": [{"hop": "H moves among the metals", "saddles_on_the_way": 2, "at_the_highest": "a rearrangement on the way", "H_moves_Å": [2.62, 0.12], "film's_change": {"furthest_move": "O by 1.97 Å", "move_over_0.5_Å": "2 O", "bonds_broken": "1 In–O and 1 Zn–O", "bonds_made": "1 In–O and 2 Zn–O"}, "saddle": {"its_unstable_mode_moves_most": "O", "hydrogen": [{"nearest_O_Å": 2.312, "its_metals": "Zn at 1.54 Å (3 O), In at 2.01 Å (5 O)", "other_H_Å": 3.084, "Bader_charge_e": -0.38}, {"nearest_O_Å": 2.502, "its_metals": "Ga at 1.78 Å (4 O), In at 2.20 Å (5 O)", "other_H_Å": 3.084, "Bader_charge_e": -0.53}], "moving_O's_metals": "Ga at 1.83 Å (4 O), In at 2.26 Å (6 O), In at 2.29 Å (5 O)", "atoms_within_3.5_Å_of_the_moving_O_xyz": "O 0.00 0.00 0.00; Ga -0.96 -0.08 1.55; In 0.10 2.25 0.16; In 0.58 -1.98 -0.99; H -1.35 -1.54 -1.33; Zn -1.55 -0.23 -2.11; O 2.41 -0.73 -0.86; O -0.47 1.63 2.07; Zn 2.56 0.20 0.88; O 2.20 1.95 -0.23; O -2.80 -0.28 1.34; O -0.77 -1.18 2.99; H 0.57 -0.09 -3.26; O -2.13 2.57 -0.16; O 2.28 -0.87 2.48", "imaginary_wavenumber_cm⁻¹": 88}, "end": {"hydrogen_is": "two H on metals", "hydrogen": [{"nearest_O_Å": 2.284, "its_metals": "Zn at 1.75 Å (4 O), In at 1.85 Å (4 O)", "other_H_Å": 3.24, "Bader_charge_e": -0.4}, {"nearest_O_Å": 2.494, "its_metals": "Ga at 1.79 Å (4 O), In at 2.19 Å (5 O)", "other_H_Å": 3.24, "Bader_charge_e": -0.53}]}, "end_over_the_start_eV": {"r²SCAN": 0.88, "HSE06": 0.87, "DD-PBE0": 0.87, "HISS": 0.96, "HSE06, relaxed": 0.87}, "barrier_eV": {"r²SCAN": 1.06, "HSE06": 1.02, "DD-PBE0": 1.03, "HISS": 1.06, "HSE06, relaxed": 1.03}, "barrier's_range_across_methods": {"eV": 0.04, "percent_of_their_mean": 4}, "zero-point_change_eV": 0.02, "rates": {"100 °C": {"prefactor_THz": 0.9, "log10_of_the_rate_per_second": {"r²SCAN": -2.4, "HSE06": -1.9, "DD-PBE0": -1.9, "HISS": -2.4, "HSE06, relaxed": -2.0}, "range_in_decades": 0.5, "H's_rate_over_D's": 0.9}, "250 °C": {"prefactor_THz": 1.1, "log10_of_the_rate_per_second": {"r²SCAN": 1.8, "HSE06": 2.2, "DD-PBE0": 2.1, "HISS": 1.8, "HSE06, relaxed": 2.1}, "range_in_decades": 0.4, "H's_rate_over_D's": 0.9}, "400 °C": {"prefactor_THz": 1.2, "log10_of_the_rate_per_second": {"r²SCAN": 4.1, "HSE06": 4.4, "DD-PBE0": 4.4, "HISS": 4.1, "HSE06, relaxed": 4.3}, "range_in_decades": 0.3, "H's_rate_over_D's": 0.9}}}, {"hop": "H moves among the metals", "saddles_on_the_way": 1, "H_moves_Å": [3.18, 0.11], "film's_change": {"furthest_move": "O by 1.47 Å", "move_over_0.5_Å": "2 O and 1 In", "bonds_made": "1 In–O and 1 Zn–O"}, "saddle": {"its_unstable_mode_moves_most": "H", "hydrogen": [{"nearest_O_Å": 2.066, "its_metals": "In at 1.77 Å (4 O), Ga at 1.80 Å (4 O)", "other_H_Å": 4.453, "Bader_charge_e": -0.4}, {"nearest_O_Å": 2.492, "its_metals": "Ga at 1.79 Å (4 O), In at 2.19 Å (5 O)", "other_H_Å": 4.453, "Bader_charge_e": -0.53}], "atoms_within_3.5_Å_of_the_moving_H_xyz": "H 0.00 0.00 0.00; In 1.46 0.94 -0.31; Ga 0.41 -1.60 0.72; O -1.20 1.45 -0.86; O 1.94 -0.57 1.20; O -1.48 -1.67 0.80; O 0.93 -2.01 -1.03; In -2.48 -0.18 -0.44; Zn -0.15 -1.63 -2.53; Ga -1.53 2.63 0.48; O -2.03 -1.10 -2.33; O 1.39 2.41 -1.78; O -2.84 1.13 1.29; In -0.44 1.95 -2.73; O -0.89 2.47 2.26; O 2.31 2.39 1.06", "imaginary_wavenumber_cm⁻¹": 166}, "end": {"hydrogen_is": "two H on metals", "hydrogen": [{"nearest_O_Å": 2.322, "its_metals": "Ga at 1.65 Å (4 O), In at 2.32 Å (6 O)", "other_H_Å": 5.569, "Bader_charge_e": -0.47}, {"nearest_O_Å": 2.479, "its_metals": "Ga at 1.79 Å (4 O), In at 2.20 Å (5 O)", "other_H_Å": 5.569, "Bader_charge_e": -0.53}]}, "end_over_the_start_eV": {"r²SCAN": 1.03, "HSE06": 0.96, "DD-PBE0": 0.96, "HISS": 0.97, "HSE06, relaxed": 0.98}, "barrier_eV": {"r²SCAN": 1.33, "HSE06": 1.17, "DD-PBE0": 1.17, "HISS": 1.11, "HSE06, relaxed": 1.18}, "barrier's_range_across_methods": {"eV": 0.21, "percent_of_their_mean": 18}, "zero-point_change_eV": 0.04, "rates": {"100 °C": {"prefactor_THz": 0.96, "log10_of_the_rate_per_second": {"r²SCAN": -5.9, "HSE06": -3.8, "DD-PBE0": -3.8, "HISS": -3.0, "HSE06, relaxed": -4.0}, "range_in_decades": 2.9, "H's_rate_over_D's": 1.0}, "250 °C": {"prefactor_THz": 1.2, "log10_of_the_rate_per_second": {"r²SCAN": -0.7, "HSE06": 0.9, "DD-PBE0": 0.8, "HISS": 1.4, "HSE06, relaxed": 0.7}, "range_in_decades": 2.1, "H's_rate_over_D's": 1.1}, "400 °C": {"prefactor_THz": 1.4, "log10_of_the_rate_per_second": {"r²SCAN": 2.2, "HSE06": 3.4, "DD-PBE0": 3.4, "HISS": 3.8, "HSE06, relaxed": 3.3}, "range_in_decades": 1.6, "H's_rate_over_D's": 1.1}}}, {"hop": "H moves among the metals", "saddles_on_the_way": 1, "H_moves_Å": [0.27, 3.51], "film's_change": {"furthest_move": "O by 1.02 Å", "move_over_0.5_Å": "8 O and 2 In", "bonds_broken": "4 In–O and 1 Zn–O", "bonds_made": "2 In–O and 2 Zn–O"}, "saddle": {"its_unstable_mode_moves_most": "H", "hydrogen": [{"nearest_O_Å": 2.789, "its_metals": "Zn at 1.82 Å (3 O), In at 1.93 Å (5 O)", "other_H_Å": 3.363, "Bader_charge_e": -0.47}, {"nearest_O_Å": 2.306, "its_metals": "In at 1.82 Å (4 O), In at 2.41 Å (5 O)", "other_H_Å": 3.363, "Bader_charge_e": -0.41}], "atoms_within_3.5_Å_of_the_moving_H_xyz": "H 0.00 0.00 0.00; In -1.32 -0.20 -1.23; O -1.98 -0.87 0.81; O 2.18 0.90 -0.11; In 1.94 -0.77 1.20; O 0.45 0.19 -2.38; O 0.71 0.61 2.39; Ga 2.11 -0.28 -1.68; In 1.18 2.34 1.05; O 0.65 -2.23 1.93; In -0.77 -1.01 2.76; O 2.50 -1.81 -0.58; O 0.23 3.30 -0.50; H -1.91 2.18 1.71; Zn -2.98 0.74 1.40; O -3.28 0.46 -1.08", "imaginary_wavenumber_cm⁻¹": 360}, "end": {"hydrogen_is": "two H on metals", "hydrogen": [{"nearest_O_Å": 2.837, "its_metals": "Zn at 1.78 Å (3 O), In at 1.93 Å (5 O)", "other_H_Å": 5.18, "Bader_charge_e": -0.47}, {"nearest_O_Å": 2.612, "its_metals": "In at 1.80 Å (4 O)", "other_H_Å": 5.18, "Bader_charge_e": -0.39}]}, "end_over_the_start_eV": {"r²SCAN": 0.81, "HSE06": 0.82, "DD-PBE0": 0.82, "HISS": 0.89, "HSE06, relaxed": 0.81}, "barrier_eV": {"r²SCAN": 1.42, "HSE06": 1.41, "DD-PBE0": 1.42, "HISS": 1.49, "HSE06, relaxed": 1.4}, "barrier's_range_across_methods": {"eV": 0.09, "percent_of_their_mean": 6}, "zero-point_change_eV": -0.06, "rates": {"100 °C": {"prefactor_THz": 1400.0, "log10_of_the_rate_per_second": {"r²SCAN": -4.0, "HSE06": -4.0, "DD-PBE0": -4.0, "HISS": -5.0, "HSE06, relaxed": -3.7}, "range_in_decades": 1.2, "H's_rate_over_D's": 1.7}, "250 °C": {"prefactor_THz": 1200.0, "log10_of_the_rate_per_second": {"r²SCAN": 1.4, "HSE06": 1.4, "DD-PBE0": 1.4, "HISS": 0.7, "HSE06, relaxed": 1.6}, "range_in_decades": 0.9, "H's_rate_over_D's": 1.5}, "400 °C": {"prefactor_THz": 1100.0, "log10_of_the_rate_per_second": {"r²SCAN": 4.4, "HSE06": 4.4, "DD-PBE0": 4.4, "HISS": 3.9, "HSE06, relaxed": 4.6}, "range_in_decades": 0.7, "H's_rate_over_D's": 1.5}}, "notes": ["Its prefactor is unusually large, as the modes are much softer at the saddle. The harmonic rate may be too high."]}]}], "note_on_the_runs": "A run of rough relaxations has up to four, with the time of all and the steps of the longest.", "run_times": ["rough r²SCAN relaxations of a search, in our DFT code, 8 runs (175 atoms): 322 to 819 s each on 8 vCPUs (AMD EPYC).", "rough r²SCAN bands, with their saddles and descents, in our DFT code, 19 runs (175 atoms): 226 to 2,170 s each on 8 vCPUs (AMD EPYC).", "r²SCAN saddle search and single point, in our DFT code, 4 runs (175 atoms): 305 to 1,292 s each on 8 vCPUs (AMD EPYC).", "single points in HSE06, DD-PBE0, HISS, with the search for lower states, in our DFT code, 6 runs (175 atoms): 39 to 65 s each on one H200.", "HSE06 saddle search and single point, in our DFT code, 3 runs (175 atoms): 32 to 40 s each on one H200.", "r²SCAN relaxation and single point, in our DFT code, 3 runs (175 atoms): 272 to 303 s each on 8 vCPUs (AMD EPYC).", "HSE06 relaxation and single point, in our DFT code, 3 runs (175 atoms): 22 to 29 s each on one H200.", "the whole cell's rough r²SCAN force constants, by finite differences, in our DFT code, 4 runs (175 atoms): 197 to 225 s each on one H200."]}